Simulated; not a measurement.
{"material": "Pmmn TaNi₃(100) on R3m InGaZnO₄(11-20)", "family": "metals on semiconductors and insulators", "design": {"substrate": "InGaZnO4", "film": "TaNi3", "fit": 1}, "method": "One abrupt interface between two stoichiometric slabs in vacuum, at 0 K, with the film strained to the substrate. Indices are on the axes of each space group's standard setting. Each crystal was relaxed beforehand in r²SCAN+rVV10 in VASP. The learned potential PET-MAD ranked its faces and endings, and with D3 chose the arrangement, and but for magnetic metals and some other magnets set the film's thinning and inner displacements and each slab's far face, which DFT holds as they are. r²SCAN+rVV10 in our DFT code (PAW, 480 eV, dipole correction) relaxed up to 6 Å on each side of the interface, and the same atoms of each slab alone, for up to three pairs of endings. The values are those of the pair with the highest work of separation less the cost of its two cuts, which is the potential's less what the bare slabs gain in DFT. Band edges are those of the unstrained bulk crystals in HSE06, plus any spin–orbit shift from r²SCAN in VASP, lined up by the atoms' potentials in each slab's middle, and followed to the interface along any field there.", "check_against_measurements": {"summary": "The barriers were compared with published measurements on 249 pairs, whatever face was measured and with a pair's two barriers related by its measured gap, and were 0.45 eV off for electrons and 0.53 for holes (root mean square), with the largest misses on wide gaps. Their differences between two substrates under one metal beat predicting none, though for electrons only narrowly without the gaps of over 5 eV, but those between two metals on one substrate didn't: they were 0.44 eV off against 0.38, though 70% of those measured at 0.2 eV or more had the right sign. The works were compared with those of 62 pairs, mostly from liquid drops on ceramics or glass and then raised by 28% (the median by which the solid metals' calculated surface energies exceed their liquids' measured surface tensions), and were 0.76 J/m² too high on average, most of all on nitrides, SiC and diamond, and their differences were worse than predicting none (1.04 against 0.54 J/m²). The dipole is unchecked. Where two metals' barriers were calculated to differ by 0.65 eV or more, the measured difference was typically a third of that, so a ranking of metals is the calculation's, and may not hold in real contacts. The 25 electron barriers that were calculated at 0.6 eV or less, with 1.5 eV or more for holes, were 0.5 eV too low on average. About a fifth of the library was added after this comparison: most of its magnets, ordered alloys and semimetals, every crystal of over 24 atoms, and those with Pr, Nd or a noble gas. Eleven electron barriers with those metals, seven of them Cr's, were then 0.77 eV off, or 0.43 without Cr on BN, which was 2.2 eV too low. Three more were stopped unfinished.", "properties": {"electron barrier": {"bar": "missed, with an error in a change of substrate of 0.63 eV, against a bar of 0.40 and 1.31 for predicting no change", "least_change_taken_as_resolved": "0.65 eV"}, "hole barrier": {"bar": "missed, with an error in a change of substrate of 0.80 eV, against a bar of 0.40 and 1.71 for predicting no change", "least_change_taken_as_resolved": "0.8 eV"}}, "failed": {"a barrier's change between two metals on one substrate": "an error of 0.44 eV, against a bar of 0.40 and 0.38 for predicting no change", "work of separation": "an error in a change of 1.04 J/m², against a bar of 0.45 and 0.54 for predicting no change"}}, "known_limit": "Against measurements of liquid metals on crystals with a gap, this method's works of separation did worse than predicting no change. They are those of ideal, clean faces, and can be many times the measured ones, above all on diamond, SiC and nitrides. Our DFT code often warns that a k-mesh, which is shifted off Γ, lacks the crystal's symmetry. For 107 bulk crystals with that warning, the HSE06 gaps were within 0.1 eV of VASP's. Its effect on the slabs is untested.", "warnings": ["InGaZnO₄ is a small ordered cell, which stands for a crystal whose mixed atoms are usually disordered. Its gap and band edges may differ from a random one's by a few tenths of an eV.", "Nothing tests how far the two crystals would react in time, or whether this interface could be grown. Other faces, endings or oxygen contents can give very different values."], "caution": "Some of these results are doubtful; see the notes after them.", "substrate": {"formula": "InGaZnO4", "space_group": "R3m", "lattice_lengths_A": [3.31, 3.31, 25.721], "face": "(11-20)", "cells_in_the_ending": 1, "outer_planes_before_relaxing": "InGaZnO₄, InGaZnO₄ at 1.7 Å", "on_the_relaxed_bare_face": "each element's outermost atom lies at a depth of 0.0 Å for O, 0.3 Å for In, 0.3 Å for Ga and 0.4 Å for Zn", "hse06_gap_eV": 2.99, "r2scan_rvv10_gap_without_spin_orbit_coupling_eV": 1.71, "spin_orbit_coupling_included": true, "bare_ionisation_energy_eV": 7.15, "bare_electron_affinity_eV": 4.16}, "film": {"formula": "TaNi3", "space_group": "Pmmn", "lattice_lengths_A": [4.198, 5.043, 4.493], "face": "(100)", "cells_in_the_ending": 1, "outer_planes_before_relaxing": "TaNi₃, TaNi₃ at 2.1 Å", "on_the_relaxed_bare_face": "each element's outermost atom lies at a depth of 0.0 Å for Ni and 0.1 Å for Ta", "note": "The lattice lengths are the unstrained crystal's, and the bare levels the strained film's.", "bare_work_function_eV": 4.85}, "fit": "4 cells of TaNi₃(100) on 2 of InGaZnO₄(11-20), with [001] along [2-201], in 98.3 Å² and 250 atoms; the film is strained by +4.5% and +3.8% in the plane and −3.1% along its normal", "values": {"electron_barrier_eV": -0.02, "hole_barrier_eV": 3.01, "work_of_separation_J_per_m2": 2.49, "shortest_distance_across_A": 1.94, "interface_dipole_eV": 0.71}, "standard_errors": {"electron_barrier_eV": 0.2, "hole_barrier_eV": 0.2, "interface_dipole_eV": 0.2}, "definitions": {"electron_barrier_eV": "The substrate's conduction edge less the Fermi level.", "hole_barrier_eV": "The Fermi level less the substrate's valence edge.", "work_of_separation_J_per_m2": "The energy to part the interface into two relaxed slabs, with the film still strained.", "shortest_distance_across_A": "The shortest distance between an atom of the substrate and one of the film.", "interface_dipole_eV": "How far joining raises the film's levels against the substrate's, from where a common vacuum level puts them.", "standard_errors": "Rough allowances for tied endings, a field in a slab, charge in r²SCAN's bands or a semimetal's gap on the k-mesh. They aren't statistical, and leave out the method's own error."}, "search": ["the learned potential PET-MAD, with D3's dispersion, relaxed 32 placings, and has a work of separation of 2.45 J/m² for this one", "InGaZnO₄ ends, before relaxing and in one cell of its face, in InGaZnO₄, InGaZnO₄ at 1.7 Å", "TaNi₃ ends, before relaxing and in one cell of its face, in TaNi₃, TaNi₃ at 2.1 Å"], "other_endings": [], "bonding": "shortest distance across 1.94 Å (Ta–O, the film's atom first); contacts within 1.17 times their covalent radii and 0.7 Å of both atoms' shortest: Ta–O 5.1 per nm² at 1.94–2.03 Å, Ni–O 4.1 per nm² at 2.12–2.21 Å, Ni–Zn 4.1 per nm² at 2.38–2.71 Å, Ni–Ga 2.0 per nm² at 2.43–2.57 Å, Ni–In 6.1 per nm² at 2.50–2.96 Å", "structure": {"cell_A": [[-3.822, 8.574, 0.0], [-11.466, 0.0, 0.0], [0.0, 0.0, 43.2]], "symbols": "Zn In Ga O O O O Zn In Ga O O O O Zn In Ga O O O O Zn In Ga O O O O Zn In Ga O O O O Zn In Ga O O O O Zn In Ga O O O O Zn In Ga O O O O Zn In Ga O O O O Zn In Ga O O O O Zn In Ga O O O O Zn In Ga O O O O Zn In Ga O O O O Zn In Ga O O O O Zn In Ga O O O O Zn In Ga O O O O Zn In Ga O O O O Zn In Ga O O O O Zn In Ga O O O O Zn In Ga O O O O Zn In Ga O O O O Zn In Ga O O O O Ta Ni Ni Ni Ta Ni Ni Ni Ta Ni Ni Ni Ta Ni Ni Ni Ta Ni Ni Ni Ta Ni Ni Ni Ta Ni Ni Ni Ta Ni Ni Ni Ta Ni Ni Ni Ta Ni Ni Ni Ta Ni Ni Ni Ta Ni Ni Ni Ta Ni Ni Ni Ta Ni Ni Ni Ta Ni Ni Ni Ta Ni Ni Ni Ta Ni Ni Ni Ta Ni Ni Ni Ta Ni Ni Ni Ta Ni Ni Ni Ta Ni Ni Ni Ta Ni Ni Ni Ta Ni Ni Ni Ta Ni Ni Ni", "substrate_atoms": 154, "positions_from_the_learned_potential_A": [[-11.1, 0.28, 7.53], [-3.8, 3.44, 7.42], [-13.57, 6.02, 7.43], [-3.95, 5.73, 7.3], [-13.36, 7.83, 7.19], [-13.31, 4.18, 7.16], [-11.15, 2.14, 7.27], [-6.64, 8.57, 8.81], [-12.4, 3.05, 8.83], [-10.54, 6.09, 8.91], [-12.43, 6.1, 8.97], [-10.44, 8.07, 8.8], [-4.85, 4.14, 9.14], [-2.82, 2.0, 8.83], [-15.27, 8.55, 10.58], [-3.82, 2.96, 10.58], [-13.38, 6.05, 10.59], [-3.82, 6.18, 10.57], [-13.33, 8.07, 10.52], [-1.95, 4.1, 10.55], [-11.49, 1.94, 10.56], [-2.87, 0.01, 12.21], [-12.42, 3.03, 12.21], [-10.51, 6.06, 12.21], [-12.42, 6.07, 12.21], [-10.51, 8.02, 12.21], [-4.78, 4.11, 12.21], [-2.87, 1.97, 12.21], [-11.47, 0.01, 13.87], [-3.82, 3.03, 13.87], [-13.38, 6.06, 13.87], [-3.82, 6.07, 13.87], [-13.38, 8.02, 13.87], [-1.91, 4.11, 13.87], [-11.47, 1.97, 13.87], [-2.87, 0.01, 15.52], [-12.42, 3.03, 15.52], [-10.51, 6.06, 15.52], [-12.42, 6.07, 15.52], [-10.51, 8.02, 15.52], [-4.78, 4.11, 15.52], [-2.87, 1.97, 15.52], [-11.47, 0.01, 17.18], [-3.82, 3.03, 17.18], [-13.38, 6.06, 17.18], [-3.82, 6.07, 17.18], [-13.38, 8.02, 17.18], [-1.91, 4.11, 17.18], [-11.47, 1.97, 17.18], [-2.87, 0.01, 18.83], [-12.42, 3.03, 18.83], [-10.51, 6.06, 18.83], [-12.42, 6.07, 18.83], [-10.51, 8.02, 18.83], [-4.78, 4.11, 18.83], [-2.87, 1.97, 18.83], [-3.81, 8.52, 20.47], [-3.81, 3.02, 20.47], [-13.36, 6.03, 20.46], [-3.8, 6.07, 20.47], [-13.36, 8.04, 20.51], [-1.9, 4.06, 20.53], [-11.41, 1.92, 20.45], [-2.89, 0.01, 22.22], [-12.34, 2.88, 22.08], [-10.47, 6.06, 22.1], [-12.35, 6.04, 22.04], [-10.58, 8.08, 22.14], [-4.8, 4.02, 22.11], [-2.8, 2.03, 22.25], [-4.04, 8.46, 23.89], [-3.6, 3.37, 23.82], [-13.27, 6.48, 23.56], [-3.41, 5.66, 23.42], [-13.4, 8.29, 23.77], [-12.08, 5.7, 24.77], [-11.52, 1.95, 23.88], [-5.37, 0.28, 7.53], [-9.53, 3.44, 7.42], [-7.84, 6.02, 7.43], [-9.68, 5.73, 7.3], [-7.63, 7.83, 7.19], [-7.58, 4.18, 7.16], [-5.42, 2.14, 7.27], [-12.37, 8.57, 8.81], [-6.66, 3.05, 8.83], [-4.81, 6.09, 8.91], [-6.7, 6.1, 8.97], [-4.71, 8.07, 8.8], [-10.59, 4.14, 9.14], [-8.55, 2.0, 8.83], [-9.53, 8.55, 10.58], [-9.55, 2.96, 10.58], [-7.65, 6.05, 10.59], [-9.55, 6.18, 10.57], [-7.6, 8.07, 10.52], [-7.68, 4.1, 10.55], [-5.75, 1.94, 10.56], [-8.6, 0.01, 12.21], [-6.69, 3.03, 12.21], [-4.78, 6.06, 12.21], [-6.69, 6.07, 12.21], [-4.78, 8.02, 12.21], [-10.51, 4.11, 12.21], [-8.6, 1.97, 12.21], [-5.73, 0.01, 13.87], [-9.55, 3.03, 13.87], [-7.64, 6.06, 13.87], [-9.55, 6.07, 13.87], [-7.64, 8.02, 13.87], [-7.64, 4.11, 13.87], [-5.73, 1.97, 13.87], [-8.6, 0.01, 15.52], [-6.69, 3.03, 15.52], [-4.78, 6.06, 15.52], [-6.69, 6.07, 15.52], [-4.78, 8.02, 15.52], [-10.51, 4.11, 15.52], [-8.6, 1.97, 15.52], [-5.73, 0.01, 17.18], [-9.55, 3.03, 17.18], [-7.64, 6.06, 17.18], [-9.55, 6.07, 17.18], [-7.64, 8.02, 17.18], [-7.64, 4.11, 17.18], [-5.73, 1.97, 17.18], [-8.6, 0.01, 18.83], [-6.69, 3.03, 18.83], [-4.78, 6.06, 18.83], [-6.69, 6.07, 18.83], [-4.78, 8.02, 18.83], [-10.51, 4.11, 18.83], [-8.6, 1.97, 18.83], [-9.54, 8.54, 20.46], [-9.52, 3.07, 20.46], [-7.61, 6.07, 20.5], [-9.53, 6.09, 20.47], [-7.62, 8.07, 20.54], [-7.6, 4.13, 20.52], [-5.72, 1.93, 20.5], [-8.64, 0.22, 22.07], [-6.64, 2.98, 22.12], [-4.72, 6.01, 22.13], [-6.62, 6.2, 22.15], [-4.76, 8.01, 22.18], [-10.6, 4.06, 22.09], [-8.58, 2.15, 22.23], [-10.01, 8.48, 23.89], [-9.45, 3.54, 23.82], [-7.45, 6.11, 23.85], [-9.29, 5.81, 23.5], [-7.93, 8.23, 23.89], [-7.22, 4.16, 23.78], [-5.84, 2.15, 24.32], [-4.62, 6.14, 35.93], [-13.74, 7.3, 36.04], [-9.68, 1.35, 36.03], [-0.56, 0.3, 36.03], [-11.22, 1.64, 34.07], [-2.08, 0.43, 34.03], [-12.88, 8.56, 34.03], [-3.78, 7.5, 34.03], [-4.61, 6.14, 32.0], [-13.76, 7.36, 32.01], [-9.62, 1.35, 32.01], [-0.59, 0.26, 32.01], [-11.2, 1.66, 29.97], [-2.05, 0.39, 29.99], [-12.88, 8.57, 29.99], [-3.76, 7.54, 30.0], [-4.61, 6.13, 28.02], [-13.81, 7.55, 28.01], [-9.62, 1.37, 27.93], [-0.57, 0.32, 27.96], [-11.26, 1.76, 25.81], [-1.96, 0.34, 25.94], [-9.19, 0.03, 25.82], [-3.76, 7.41, 26.07], [-2.7, 1.85, 35.93], [-11.82, 3.01, 36.04], [-11.59, 5.64, 36.03], [-2.47, 4.59, 36.03], [-13.13, 5.93, 34.07], [-3.99, 4.71, 34.03], [-10.97, 4.27, 34.03], [-1.87, 3.22, 34.03], [-2.7, 1.85, 32.0], [-11.85, 3.08, 32.01], [-11.54, 5.64, 32.01], [-2.5, 4.55, 32.01], [-13.14, 5.92, 29.92], [-4.0, 4.66, 30.02], [-11.01, 4.28, 30.0], [-1.85, 3.2, 30.0], [-2.73, 1.74, 27.91], [-11.9, 3.12, 27.92], [-11.35, 5.66, 28.03], [-2.67, 4.31, 28.05], [-13.13, 5.81, 26.41], [-4.06, 4.77, 26.03], [-10.88, 4.29, 26.01], [-1.98, 3.17, 25.98], [-9.39, 3.99, 35.93], [-7.05, 5.16, 36.04], [-6.81, 7.78, 36.03], [-9.15, 6.73, 36.03], [-8.35, 8.07, 34.07], [-10.68, 6.86, 34.03], [-6.2, 6.42, 34.03], [-8.55, 5.36, 34.03], [-9.39, 3.99, 32.0], [-7.07, 5.22, 32.01], [-6.76, 7.78, 32.01], [-9.19, 6.69, 32.01], [-8.33, 8.09, 29.98], [-10.66, 6.87, 29.99], [-6.23, 6.41, 29.99], [-8.54, 5.4, 29.98], [-9.36, 3.97, 28.01], [-7.03, 5.14, 27.91], [-6.71, 7.74, 27.95], [-9.13, 6.76, 27.96], [-8.16, 8.04, 25.86], [-10.59, 6.97, 25.89], [-6.17, 6.34, 25.94], [-8.56, 5.35, 26.03], [-11.3, 8.28, 35.93], [-5.14, 0.87, 36.04], [-4.9, 3.49, 36.03], [-7.24, 2.44, 36.03], [-6.44, 3.78, 34.07], [-8.76, 2.57, 34.03], [-4.29, 2.13, 34.03], [-6.64, 1.07, 34.03], [-11.3, 8.28, 32.0], [-5.16, 0.93, 32.01], [-4.85, 3.5, 32.01], [-7.28, 2.41, 32.01], [-6.46, 3.77, 29.96], [-8.73, 2.5, 29.98], [-4.3, 2.13, 29.95], [-6.63, 1.08, 29.96], [-11.32, 8.3, 27.87], [-5.16, 0.9, 27.92], [-4.98, 3.47, 27.92], [-7.27, 2.41, 27.89], [-6.49, 3.62, 25.57], [-8.81, 2.6, 26.04], [-4.25, 2.09, 25.97], [-6.65, 1.03, 25.94]], "relaxed_positions_A": [[-11.1, 0.28, 7.53], [-3.8, 3.44, 7.42], [-13.57, 6.02, 7.43], [-3.95, 5.73, 7.3], [-13.36, 7.83, 7.19], [-13.31, 4.18, 7.16], [-11.15, 2.14, 7.27], [-6.64, 8.57, 8.81], [-12.4, 3.05, 8.83], [-10.54, 6.09, 8.91], [-12.43, 6.1, 8.97], [-10.44, 8.07, 8.8], [-4.85, 4.14, 9.14], [-2.82, 2.0, 8.83], [-15.27, 8.55, 10.58], [-3.82, 2.96, 10.58], [-13.38, 6.05, 10.59], [-3.82, 6.18, 10.57], [-13.33, 8.07, 10.52], [-1.95, 4.1, 10.55], [-11.49, 1.94, 10.56], [-2.87, 0.01, 12.21], [-12.42, 3.03, 12.21], [-10.51, 6.06, 12.21], [-12.42, 6.07, 12.21], [-10.51, 8.02, 12.21], [-4.78, 4.11, 12.21], [-2.87, 1.97, 12.21], [-11.47, 0.01, 13.87], [-3.82, 3.03, 13.87], [-13.38, 6.06, 13.87], [-3.82, 6.07, 13.87], [-13.38, 8.02, 13.87], [-1.91, 4.11, 13.87], [-11.47, 1.97, 13.87], [-2.87, 0.01, 15.52], [-12.42, 3.03, 15.52], [-10.51, 6.06, 15.52], [-12.42, 6.07, 15.52], [-10.51, 8.02, 15.52], [-4.78, 4.11, 15.52], [-2.87, 1.97, 15.52], [-11.47, 0.01, 17.18], [-3.82, 3.03, 17.18], [-13.38, 6.06, 17.18], [-3.82, 6.07, 17.18], [-13.38, 8.02, 17.18], [-1.91, 4.11, 17.18], [-11.47, 1.97, 17.18], [-2.87, 0.01, 18.83], [-12.42, 3.03, 18.83], [-10.51, 6.06, 18.83], [-12.42, 6.07, 18.83], [-10.51, 8.02, 18.83], [-4.78, 4.11, 18.83], [-2.87, 1.97, 18.83], [-3.82, 8.53, 20.49], [-3.8, 3.02, 20.48], [-13.37, 6.03, 20.46], [-3.8, 6.07, 20.44], [-13.37, 8.04, 20.5], [-1.89, 4.06, 20.52], [-11.42, 1.92, 20.44], [-2.89, 0.01, 22.25], [-12.34, 2.86, 22.1], [-10.44, 6.08, 22.08], [-12.3, 6.07, 21.99], [-10.56, 8.1, 22.13], [-4.81, 4.01, 22.1], [-2.81, 2.03, 22.23], [-4.05, 8.39, 23.93], [-3.59, 3.4, 23.83], [-13.22, 6.48, 23.53], [-3.3, 5.61, 23.26], [-13.4, 8.27, 23.76], [-11.99, 5.79, 24.78], [-11.5, 1.89, 23.86], [-5.37, 0.28, 7.53], [-9.53, 3.44, 7.42], [-7.84, 6.02, 7.43], [-9.68, 5.73, 7.3], [-7.63, 7.83, 7.19], [-7.58, 4.18, 7.16], [-5.42, 2.14, 7.27], [-12.37, 8.57, 8.81], [-6.66, 3.05, 8.83], [-4.81, 6.09, 8.91], [-6.7, 6.1, 8.97], [-4.71, 8.07, 8.8], [-10.59, 4.14, 9.14], [-8.55, 2.0, 8.83], [-9.53, 8.55, 10.58], [-9.55, 2.96, 10.58], [-7.65, 6.05, 10.59], [-9.55, 6.18, 10.57], [-7.6, 8.07, 10.52], [-7.68, 4.1, 10.55], [-5.75, 1.94, 10.56], [-8.6, 0.01, 12.21], [-6.69, 3.03, 12.21], [-4.78, 6.06, 12.21], [-6.69, 6.07, 12.21], [-4.78, 8.02, 12.21], [-10.51, 4.11, 12.21], [-8.6, 1.97, 12.21], [-5.73, 0.01, 13.87], [-9.55, 3.03, 13.87], [-7.64, 6.06, 13.87], [-9.55, 6.07, 13.87], [-7.64, 8.02, 13.87], [-7.64, 4.11, 13.87], [-5.73, 1.97, 13.87], [-8.6, 0.01, 15.52], [-6.69, 3.03, 15.52], [-4.78, 6.06, 15.52], [-6.69, 6.07, 15.52], [-4.78, 8.02, 15.52], [-10.51, 4.11, 15.52], [-8.6, 1.97, 15.52], [-5.73, 0.01, 17.18], [-9.55, 3.03, 17.18], [-7.64, 6.06, 17.18], [-9.55, 6.07, 17.18], [-7.64, 8.02, 17.18], [-7.64, 4.11, 17.18], [-5.73, 1.97, 17.18], [-8.6, 0.01, 18.83], [-6.69, 3.03, 18.83], [-4.78, 6.06, 18.83], [-6.69, 6.07, 18.83], [-4.78, 8.02, 18.83], [-10.51, 4.11, 18.83], [-8.6, 1.97, 18.83], [-9.52, 8.56, 20.47], [-9.52, 3.07, 20.48], [-7.6, 6.07, 20.52], [-9.51, 6.1, 20.44], [-7.61, 8.06, 20.54], [-7.6, 4.12, 20.52], [-5.72, 1.94, 20.48], [-8.64, 0.23, 22.08], [-6.63, 2.95, 22.15], [-4.71, 6.0, 22.12], [-6.6, 6.19, 22.15], [-4.75, 8.0, 22.18], [-10.61, 4.05, 22.1], [-8.59, 2.16, 22.22], [-10.03, 8.5, 23.91], [-9.45, 3.57, 23.84], [-7.41, 6.06, 23.88], [-9.23, 5.81, 23.43], [-7.93, 8.27, 23.89], [-7.23, 4.12, 23.8], [-5.8, 2.18, 24.32], [-4.62, 6.13, 35.94], [-13.74, 7.3, 36.05], [-9.68, 1.35, 36.04], [-0.56, 0.29, 36.04], [-11.22, 1.64, 34.07], [-2.08, 0.42, 34.04], [-12.89, 8.56, 34.04], [-3.78, 7.5, 34.04], [-4.62, 6.13, 32.0], [-13.77, 7.36, 32.01], [-9.63, 1.35, 32.02], [-0.59, 0.26, 32.01], [-11.2, 1.65, 29.97], [-2.05, 0.38, 29.99], [-12.88, 8.57, 30.0], [-3.77, 7.53, 30.0], [-4.63, 6.11, 28.03], [-13.79, 7.52, 28.01], [-9.65, 1.37, 27.94], [-0.58, 0.33, 27.97], [-11.27, 1.78, 25.78], [-1.96, 0.36, 25.94], [-9.23, 0.06, 25.83], [-3.79, 7.39, 26.1], [-2.71, 1.84, 35.94], [-11.83, 3.01, 36.05], [-11.59, 5.63, 36.04], [-2.47, 4.58, 36.04], [-13.13, 5.92, 34.07], [-3.99, 4.71, 34.04], [-10.98, 4.27, 34.04], [-1.87, 3.21, 34.04], [-2.71, 1.84, 32.0], [-11.85, 3.07, 32.01], [-11.54, 5.64, 32.02], [-2.51, 4.55, 32.01], [-13.14, 5.93, 29.97], [-3.99, 4.64, 30.02], [-11.0, 4.27, 30.0], [-1.85, 3.18, 30.01], [-2.72, 1.76, 27.93], [-11.9, 3.09, 27.93], [-11.48, 5.66, 28.03], [-2.6, 4.39, 28.07], [-13.19, 5.83, 26.33], [-4.06, 4.73, 26.06], [-10.92, 4.3, 26.0], [-1.98, 3.17, 25.98], [-9.4, 3.99, 35.94], [-7.05, 5.15, 36.05], [-6.82, 7.78, 36.04], [-9.16, 6.73, 36.04], [-8.35, 8.07, 34.07], [-10.68, 6.85, 34.04], [-6.2, 6.41, 34.04], [-8.56, 5.35, 34.04], [-9.4, 3.99, 32.0], [-7.08, 5.21, 32.01], [-6.76, 7.78, 32.02], [-9.19, 6.69, 32.01], [-8.34, 8.07, 29.96], [-10.67, 6.87, 29.99], [-6.24, 6.4, 30.0], [-8.55, 5.38, 29.99], [-9.41, 3.99, 28.01], [-7.05, 5.16, 27.94], [-6.73, 7.73, 27.96], [-9.19, 6.72, 27.96], [-8.17, 8.01, 25.82], [-10.59, 6.97, 25.87], [-6.16, 6.33, 25.94], [-8.56, 5.31, 26.06], [-11.31, 8.27, 35.94], [-5.14, 0.87, 36.05], [-4.91, 3.49, 36.04], [-7.25, 2.44, 36.04], [-6.44, 3.78, 34.07], [-8.77, 2.57, 34.04], [-4.29, 2.12, 34.04], [-6.65, 1.07, 34.04], [-11.31, 8.28, 32.0], [-5.17, 0.93, 32.01], [-4.85, 3.49, 32.02], [-7.28, 2.4, 32.01], [-6.45, 3.77, 29.96], [-8.73, 2.51, 29.98], [-4.29, 2.11, 29.98], [-6.63, 1.06, 29.96], [-11.32, 8.3, 27.87], [-5.16, 0.89, 27.92], [-4.93, 3.46, 27.96], [-7.26, 2.43, 27.9], [-6.45, 3.62, 25.6], [-8.81, 2.61, 26.05], [-4.24, 2.07, 26.0], [-6.69, 1.02, 25.96]], "largest_force_eV_per_A": 0.022}, "notes_on_the_results": {"warnings": ["The Fermi level has reached r²SCAN's own conduction band, whose carriers hold it back, so the barriers are less sure. The edges are read just behind the relaxed atoms.", "A negative barrier's size isn't reliable, since the edges were corrected after the charge had settled, and the k-mesh misses the band's extremum. It means that there is little or no barrier, and that the other is about the gap.", "The joined cell has rearranged, moving an atom of O in InGaZnO₄ by 2.4 Å, and another search could end elsewhere.", "The crystals have begun to react or mix, and the values include that. These atoms have lost at least half of their shortest bonds to their own crystal, and are bonded to the other: 1 O of InGaZnO₄ (from In to Ta)."]}, "run_times": ["structure search with the learned potential PET-MAD and D3 (250 atoms): 910 s on 16 vCPUs (AMD EPYC).", "r²SCAN+rVV10 potentials and edges of a bulk crystal in our DFT code (7 atoms): 7 s on 16 vCPUs (AMD EPYC).", "HSE06 band edges of a bulk crystal in our DFT code (7 atoms): 10 s on 16 vCPUs (AMD EPYC).", "r²SCAN+rVV10 relaxation of a slab in our DFT code, 3 runs (96 to 250 atoms): 105 to 1,997 s each on 16 vCPUs (AMD EPYC, Intel Xeon).", "r²SCAN+rVV10 single point of a slab in our DFT code (250 atoms): 435 s on 60 vCPUs (AMD EPYC).", "r²SCAN+rVV10 single point of a slab in our DFT code, 2 runs (96 to 154 atoms): 215 to 221 s each on 16 vCPUs (AMD EPYC)."]}